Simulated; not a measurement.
{"material": "R-3 ZnSnF₆(01-12) on C2/c Ta₂O₅(100)", "family": "junctions of semiconductors and insulators", "design": {"substrate": "Ta2O5", "film": "ZnSnF6", "fit": 1}, "method": "One abrupt interface between two stoichiometric slabs in vacuum, at 0 K, with the film strained to the substrate. Indices are on the axes of each space group's standard setting. Each crystal was relaxed beforehand in r²SCAN+rVV10 in VASP. The learned potential PET-MAD ranked its faces and endings, and with D3 chose the arrangement, and but for magnetic metals and some other magnets set the film's thinning and inner displacements and each slab's far face, which DFT holds as they are. r²SCAN+rVV10 in our DFT code (PAW, 480 eV, dipole correction) relaxed up to 6 Å on each side of the interface, and the same atoms of each slab alone, for up to three pairs of endings. The values are those of the pair with the highest work of separation less the cost of its two cuts, which is the potential's less what the bare slabs gain in DFT. Band edges are those of the unstrained bulk crystals in HSE06, plus any spin–orbit shift from r²SCAN in VASP, lined up by the atoms' potentials in each slab's middle, and followed to the interface along any field there.", "check_against_measurements": {"summary": "The valence offsets were compared with published measurements on 103 pairs, whatever face was measured, and the conduction offsets on 40, many of them derived from measured gaps. They were 0.91 and 0.93 eV off (root mean square). Half of the valence offsets were within 0.38 eV, but 19 missed by over 1 eV, and the worst by 3.9 eV. Sorted afterwards, those with a face that is said to be made neutral by a partly filled plane, or with a warning of a field, did no better than predicting no change, and those with a gap of over 6 eV were about 1.2 eV off. The work and the dipole are unchecked. About a fifth of the library was added after this comparison: most of its magnets, ordered alloys and semimetals, every crystal of over 24 atoms, and those with Pr, Nd or a noble gas.", "properties": {"valence offset": {"bar": "missed, with a mean error in a change of 0.92 eV, against a bar of 0.35 and 1.76 for predicting no change", "least_change_taken_as_resolved": "0.95 eV"}, "conduction offset": {"bar": "missed, with a mean error in a change of 0.70 eV, against a bar of 0.35 and 1.42 for predicting no change", "least_change_taken_as_resolved": "0.95 eV"}}}, "known_limit": "Our DFT code often warns that a k-mesh, which is shifted off Γ, lacks the crystal's symmetry. For 107 bulk crystals with that warning, the HSE06 gaps were within 0.1 eV of VASP's. Its effect on the slabs is untested.", "warnings": ["This is the B form of Ta₂O₅, which is made under pressure, and not the form of usual films.", "Nothing tests how far the two crystals would react in time, or whether this interface could be grown. Other faces, endings or oxygen contents can give very different values."], "caution": "Some of these results are doubtful; see the notes after them.", "substrate": {"formula": "Ta2O5", "space_group": "C2/c", "lattice_lengths_A": [12.798, 4.838, 5.511], "face": "(100)", "cells_in_the_ending": 1, "outer_planes_before_relaxing": "O₂, Ta₂ at 0.8 Å, O₂ at 1.2 Å, O₂ at 2.5 Å", "on_the_relaxed_bare_face": "each element's outermost atom lies at a depth of 0.0 Å for O and 0.8 Å for Ta", "hse06_gap_eV": 4.69, "r2scan_rvv10_gap_without_spin_orbit_coupling_eV": 3.68, "spin_orbit_coupling_included": true, "bare_ionisation_energy_eV": 8.86, "bare_electron_affinity_eV": 4.18}, "film": {"formula": "ZnSnF6", "space_group": "R-3", "lattice_lengths_A": [5.0, 5.0, 13.991], "face": "(01-12)", "cells_in_the_ending": 1, "outer_planes_before_relaxing": "F, F₂ at 1.3 Å, ZnSn at 1.8 Å, F₂ at 2.4 Å (the cut goes through a plane of F₂, and leaves it partly filled, with F)", "on_the_relaxed_bare_face": "each element's outermost atom lies at a depth of 0.0 Å for F, 1.7 Å for Sn and 2.0 Å for Zn", "note": "The lattice lengths are the unstrained crystal's, and the bare levels the strained film's.", "hse06_gap_eV": 6.33, "r2scan_rvv10_gap_without_spin_orbit_coupling_eV": 4.55, "spin_orbit_coupling_included": true, "bare_ionisation_energy_eV": 11.99, "bare_electron_affinity_eV": 5.66}, "fit": "1 cell of ZnSnF₆(01-12) on 1 of Ta₂O₅(100), with [2-1-10] along [010], in 26.7 Å² and 82 atoms; the film is strained by +0.5% and −3.2% in the plane and +0.2% along its normal", "values": {"valence_offset_eV": -1.53, "conduction_offset_eV": 0.11, "work_of_separation_J_per_m2": 0.87, "shortest_distance_across_A": 2.02, "interface_dipole_eV": 1.6, "alignment": "between types I and II, as the two conduction edges are nearly level"}, "standard_errors": {}, "definitions": {"valence_offset_eV": "The film's valence edge less the substrate's.", "conduction_offset_eV": "The film's conduction edge less the substrate's.", "work_of_separation_J_per_m2": "The energy to part the interface into two relaxed slabs, with the film still strained.", "shortest_distance_across_A": "The shortest distance between an atom of the substrate and one of the film.", "interface_dipole_eV": "How far joining raises the film's levels against the substrate's, from where a common vacuum level puts them."}, "search": ["the learned potential PET-MAD, with D3's dispersion, relaxed 32 placings, and has a work of separation of 0.78 J/m² for this one", "Ta₂O₅ ends, before relaxing and in one cell of its face, in O₂, Ta₂ at 0.8 Å, O₂ at 1.2 Å, O₂ at 2.5 Å", "ZnSnF₆ ends, before relaxing and in one cell of its face, in F, F₂ at 1.3 Å, ZnSn at 1.8 Å, F₂ at 2.4 Å (the cut goes through a plane of F₂, and leaves it partly filled, with F)"], "other_endings": [], "bonding": "shortest distance across 2.02 Å (Zn–O, the film's atom first); contacts within 1.17 times their covalent radii and 0.7 Å of both atoms' shortest: Zn–O 3.8 per nm² at 2.02 Å, F–Ta 3.8 per nm² at 2.08 Å", "structure": {"cell_A": [[4.838, 0.0, 0.0], [0.0, 5.511, 0.0], [0.0, 0.0, 50.4]], "symbols": "O O Ta Ta O O O O O O Ta Ta O O O O Ta Ta O O O O O O Ta Ta O O O O Ta Ta O O O O O O Ta Ta O O F F F Zn Sn F F F F F F Zn Sn F F F F F F Zn Sn F F F F F F Zn Sn F F F F F F Zn Sn F F F", "substrate_atoms": 42, "positions_from_the_learned_potential_A": [[0.14, 5.14, 6.8], [4.69, 2.39, 6.8], [1.07, 3.65, 7.61], [3.75, 0.89, 7.61], [2.27, 2.12, 7.62], [2.56, 4.88, 7.62], [4.34, 0.99, 9.4], [0.49, 3.74, 9.41], [2.7, 2.86, 10.74], [2.14, 0.11, 10.74], [3.64, 1.34, 11.14], [1.2, 4.09, 11.14], [4.49, 5.05, 11.95], [0.35, 2.29, 11.95], [2.77, 1.22, 13.06], [2.07, 3.98, 13.06], [3.61, 4.94, 13.87], [1.23, 2.19, 13.87], [4.56, 3.41, 14.26], [0.27, 0.66, 14.26], [1.96, 2.55, 15.6], [2.88, 5.3, 15.6], [0.27, 4.44, 16.95], [4.56, 1.68, 16.95], [1.23, 2.91, 17.34], [3.61, 0.15, 17.34], [2.07, 1.12, 18.15], [2.77, 3.88, 18.15], [0.34, 2.8, 19.26], [4.49, 0.05, 19.25], [1.19, 1.0, 20.08], [3.64, 3.77, 20.08], [2.13, 4.98, 20.46], [2.7, 2.24, 20.46], [4.34, 4.17, 21.82], [0.45, 1.34, 21.78], [2.51, 0.26, 23.43], [2.13, 3.11, 23.32], [3.69, 4.27, 23.59], [1.09, 1.56, 23.57], [4.49, 2.63, 24.23], [0.12, 5.41, 24.57], [3.14, 4.64, 43.6], [1.47, 2.76, 42.39], [0.77, 0.01, 42.33], [0.01, 1.68, 41.66], [2.39, 4.45, 41.86], [3.94, 3.35, 41.23], [3.22, 0.67, 41.25], [1.72, 4.24, 40.0], [0.78, 1.47, 39.84], [4.0, 5.04, 38.64], [3.24, 2.26, 38.63], [2.4, 3.99, 38.06], [4.82, 1.23, 38.06], [1.57, 0.21, 37.49], [0.81, 2.93, 37.49], [4.07, 1.0, 36.24], [3.14, 3.75, 36.19], [1.58, 1.82, 34.94], [0.8, 4.54, 34.93], [4.82, 0.76, 34.37], [2.4, 3.52, 34.37], [3.99, 2.5, 33.8], [3.22, 5.22, 33.8], [1.66, 3.29, 32.55], [0.72, 0.53, 32.5], [3.99, 4.11, 31.25], [3.22, 1.32, 31.24], [2.38, 3.06, 30.76], [4.82, 0.3, 30.65], [1.59, 4.78, 30.14], [0.81, 2.02, 30.1], [4.17, 0.03, 28.81], [3.21, 2.97, 28.91], [1.65, 0.83, 27.74], [0.87, 3.68, 27.36], [0.15, 5.38, 26.62], [2.48, 2.54, 27.18], [4.14, 1.62, 26.73], [3.17, 4.15, 26.17], [1.82, 1.75, 25.5]], "relaxed_positions_A": [[0.14, 5.14, 6.8], [4.69, 2.39, 6.8], [1.07, 3.65, 7.61], [3.75, 0.89, 7.61], [2.27, 2.12, 7.62], [2.56, 4.88, 7.62], [4.34, 0.99, 9.4], [0.49, 3.74, 9.41], [2.7, 2.86, 10.74], [2.14, 0.11, 10.74], [3.64, 1.34, 11.14], [1.2, 4.09, 11.14], [4.49, 5.05, 11.95], [0.35, 2.29, 11.95], [2.77, 1.22, 13.06], [2.07, 3.98, 13.06], [3.61, 4.94, 13.87], [1.23, 2.19, 13.87], [4.56, 3.41, 14.26], [0.27, 0.66, 14.26], [1.96, 2.55, 15.6], [2.88, 5.3, 15.6], [0.27, 4.44, 16.95], [4.56, 1.68, 16.95], [1.23, 2.91, 17.34], [3.61, 0.15, 17.34], [2.07, 1.12, 18.15], [2.77, 3.88, 18.15], [0.34, 2.81, 19.26], [4.49, 0.05, 19.25], [1.18, 1.01, 20.07], [3.64, 3.77, 20.07], [2.14, 5.0, 20.46], [2.69, 2.25, 20.47], [4.36, 4.15, 21.81], [0.45, 1.33, 21.79], [2.53, 0.24, 23.43], [2.15, 3.08, 23.32], [3.7, 4.25, 23.57], [1.09, 1.54, 23.58], [4.52, 2.64, 24.25], [0.13, 5.4, 24.57], [3.14, 4.64, 43.61], [1.47, 2.76, 42.41], [0.77, 0.01, 42.34], [0.01, 1.68, 41.68], [2.39, 4.46, 41.88], [3.94, 3.36, 41.25], [3.22, 0.67, 41.26], [1.71, 4.25, 40.02], [0.78, 1.48, 39.86], [4.0, 5.05, 38.66], [3.24, 2.26, 38.65], [2.4, 3.99, 38.08], [4.82, 1.24, 38.08], [1.57, 0.21, 37.51], [0.8, 2.94, 37.5], [4.07, 1.01, 36.26], [3.14, 3.76, 36.21], [1.57, 1.83, 34.95], [0.8, 4.54, 34.95], [4.82, 0.77, 34.39], [2.4, 3.53, 34.39], [3.99, 2.5, 33.82], [3.22, 5.23, 33.81], [1.66, 3.3, 32.57], [0.72, 0.53, 32.52], [3.99, 4.12, 31.26], [3.22, 1.32, 31.26], [2.39, 3.07, 30.77], [4.81, 0.3, 30.66], [1.59, 4.8, 30.17], [0.81, 2.02, 30.13], [4.15, 0.01, 28.84], [3.2, 2.96, 28.92], [1.64, 0.83, 27.74], [0.88, 3.67, 27.35], [0.17, 5.36, 26.58], [2.48, 2.52, 27.18], [4.14, 1.6, 26.73], [3.18, 4.14, 26.19], [1.84, 1.72, 25.51]], "largest_force_eV_per_A": 0.115}, "notes_on_the_results": {"warnings": ["ZnSnF₆'s bare levels, and so the dipole, are those of its partly filled plane, and may be far from a real surface's. So may the line-up, where the crystals hardly bond."]}, "run_times": ["structure search with the learned potential PET-MAD and D3 (82 atoms): 250 s on 16 vCPUs (AMD EPYC).", "r²SCAN+rVV10 potentials and edges of a bulk crystal in our DFT code, 2 runs (8 to 14 atoms): 4 to 9 s each on 16 vCPUs (AMD EPYC, Intel Xeon).", "HSE06 band edges of a bulk crystal in our DFT code, 2 runs (8 to 14 atoms): 10 to 13 s each on 16 vCPUs (AMD EPYC).", "r²SCAN+rVV10 relaxation of a slab in our DFT code, 3 runs (40 to 82 atoms): 39 to 200 s each on 16 vCPUs (AMD EPYC, Intel Xeon).", "r²SCAN+rVV10 single point of a slab in our DFT code, 3 runs (40 to 82 atoms): 18 to 70 s each on 16 vCPUs (AMD EPYC, Intel Xeon)."]}